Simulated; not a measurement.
{"series": "Reactions with (CH3)3CNH2 in the gas: protolysis, by its H–(CH3)3CNH, at a precursor's Cl", "what_changes": "the precursor, which may be a fragment of one or the product of its earlier exchanges, and may never have been made", "about": "These values are gathered from the members' own records, and the series may have further members that aren't given here. A pair of members is compared in the methods that have both. The methods disagree on it if two put it in opposite orders, each by more than any stated margin, and it's otherwise too close to tell if one is within that margin. Signs are counted likewise. A percentage is null where the mean size is within the margin. Agreement between methods doesn't show that they're right.", "quantities": [{"quantity": "the reaction's enthalpy at 298 K, in kJ/mol", "methods_and_checks": ["Single points in def2-TZVPD in PySCF, on ωB97X-D3(BJ) structures (or in a few cases ωB97X-V's) that the learned potential OrbMol-v2 proposed, with harmonic thermal terms. Each is one reaction of free molecules in the gas, which was listed by rule, and the pair may react faster in another way. Against measurements on small molecules, ωB97M-V missed three of our five marks. Its reaction enthalpies are off by 7 kJ/mol on average (8%) in 27 cases with no transition metal, which passed, and by 20 (24%) in 14 with one, which missed. Its 16 rates of abstraction are off threefold on average, which passed. Its 12 other rates are off twentyfold, and their changes between like cases by 106%, which missed. The worst are its only two of transition metals: Ti(NMe2)4 with NH3 is ten million times too slow, for no known reason, and Fe(CO)4 with H2, which changes spin, 20,000 times too fast. Its 20 activation energies are off by 7 kJ/mol (42%), which missed. In that order CCSD(T), which lacks that Ti case, is off by 6%, 16%, elevenfold, eightfold and 21%. Four more cases have no calculated rate. Nearly all the rates are of silanes and germanes, and none is of Mo, W, Ru, Rh or Ir, nor of an exchange between centres, a silylation, an addition to an oxo or a transfer of O."], "members": [{"member": "Al(CH3)2Cl + (CH3)3CNH2 → Al((CH3)3CNH)(CH3)2 + HCl", "ωB97M-V": 75.4, "PW6B95-D3(BJ)": 76.6, "PBE0-D3(BJ)": 78.6, "r²SCAN-D4": 77.5}, {"member": "AlCl3 + (CH3)3CNH2 → Al((CH3)3CNH)Cl2 + HCl", "note": "Its own record has doubts.", "ωB97M-V": 51.9, "PW6B95-D3(BJ)": 52.9, "PBE0-D3(BJ)": 53.8, "r²SCAN-D4": 54.4}, {"member": "BCl3 + (CH3)3CNH2 → BCl2NHC(CH3)3 + HCl", "ωB97M-V": -57.7, "PW6B95-D3(BJ)": -56.2, "PBE0-D3(BJ)": -54.9, "r²SCAN-D4": -51.5}, {"member": "Co(tmeda)Cl2 + (CH3)3CNH2 → Co((CH3)3CNH)(tmeda)Cl + HCl (tmeda is tetramethylethylenediamine, C6H16N2) (Co(tmeda)Cl2 as a quartet) (Co((CH3)3CNH)(tmeda)Cl as a quartet)", "ωB97M-V": 128.8, "PW6B95-D3(BJ)": 128.5, "PBE0-D3(BJ)": 130.5, "r²SCAN-D4": 119.0}, {"member": "CoCl2 + (CH3)3CNH2 → Co((CH3)3CNH)Cl + HCl (CoCl2 as a quartet) (Co((CH3)3CNH)Cl as a quartet)", "note": "Its own record has doubts.", "ωB97M-V": 82.8, "PW6B95-D3(BJ)": 76.6, "PBE0-D3(BJ)": 74.3, "r²SCAN-D4": 68.9}, {"member": "CrO2Cl2 + (CH3)3CNH2 → CrO2((CH3)3CNH)Cl + HCl", "ωB97M-V": -12.8, "PW6B95-D3(BJ)": -11.4, "PBE0-D3(BJ)": -12.2, "r²SCAN-D4": -9.3}, {"member": "CuCl + (CH3)3CNH2 → Cu((CH3)3CNH) + HCl", "note": "Its own record has doubts.", "ωB97M-V": 140.7, "PW6B95-D3(BJ)": 135.9, "PBE0-D3(BJ)": 135.5, "r²SCAN-D4": 118.9}, {"member": "GeCl4 + (CH3)3CNH2 → GeCl3NHC(CH3)3 + HCl", "ωB97M-V": 28.0, "PW6B95-D3(BJ)": 30.8, "PBE0-D3(BJ)": 31.2, "r²SCAN-D4": 32.5}, {"member": "HfCl4 + (CH3)3CNH2 → Hf((CH3)3CNH)Cl3 + HCl", "ωB97M-V": 60.3, "PW6B95-D3(BJ)": 62.4, "PBE0-D3(BJ)": 62.1, "r²SCAN-D4": 65.5}, {"member": "InCl3 + (CH3)3CNH2 → In((CH3)3CNH)Cl2 + HCl", "note": "Its own record has doubts.", "ωB97M-V": 81.5, "PW6B95-D3(BJ)": 83.9, "PBE0-D3(BJ)": 83.1, "r²SCAN-D4": 82.6}, {"member": "IrCl(CO)3 + (CH3)3CNH2 → Ir((CH3)3CNH)(CO)3 + HCl", "ωB97M-V": 99.5, "PW6B95-D3(BJ)": 94.6, "PBE0-D3(BJ)": 89.2, "r²SCAN-D4": 79.0}, {"member": "IrCl3 + (CH3)3CNH2 → Ir((CH3)3CNH)Cl2 + HCl (IrCl3 as a triplet)", "note": "Its own record has doubts.", "ωB97M-V": -50.4, "PW6B95-D3(BJ)": -48.4, "PBE0-D3(BJ)": -49.2, "r²SCAN-D4": -44.2}, {"member": "MoCl4 + (CH3)3CNH2 → Mo((CH3)3CNH)Cl3 + HCl (MoCl4 as a triplet) (Mo((CH3)3CNH)Cl3 as a triplet)", "ωB97M-V": 4.9, "PW6B95-D3(BJ)": 11.1, "PBE0-D3(BJ)": 8.0, "r²SCAN-D4": 13.2}, {"member": "MoCl5 + (CH3)3CNH2 → Mo((CH3)3CNH)Cl4 + HCl", "ωB97M-V": -38.7, "PW6B95-D3(BJ)": -32.5, "PBE0-D3(BJ)": -35.5, "r²SCAN-D4": -29.9}, {"member": "MoO2Cl2 + (CH3)3CNH2 → MoO2((CH3)3CNH)Cl + HCl", "ωB97M-V": 13.4, "PW6B95-D3(BJ)": 14.8, "PBE0-D3(BJ)": 13.9, "r²SCAN-D4": 17.7}, {"member": "MoOCl3 + (CH3)3CNH2 → MoO((CH3)3CNH)Cl2 + HCl", "note": "Its own record has doubts.", "ωB97M-V": 0.5, "PW6B95-D3(BJ)": 3.3, "PBE0-D3(BJ)": 1.6, "r²SCAN-D4": 6.6}, {"member": "MoOCl4 + (CH3)3CNH2 → MoO((CH3)3CNH)Cl3 + HCl", "ωB97M-V": -37.5, "PW6B95-D3(BJ)": -30.3, "PBE0-D3(BJ)": -30.0, "r²SCAN-D4": -20.3}, {"member": "NbCl5 + (CH3)3CNH2 → Nb((CH3)3CNH)Cl4 + HCl", "ωB97M-V": 3.0, "PW6B95-D3(BJ)": 9.6, "PBE0-D3(BJ)": 9.1, "r²SCAN-D4": 15.5}, {"member": "Ni(tmeda)Cl2 + (CH3)3CNH2 → Ni((CH3)3CNH)(tmeda)Cl + HCl (tmeda is tetramethylethylenediamine, C6H16N2) (Ni(tmeda)Cl2 as a triplet) (Ni((CH3)3CNH)(tmeda)Cl as a triplet)", "ωB97M-V": 135.2, "PW6B95-D3(BJ)": 133.2, "PBE0-D3(BJ)": 136.4, "r²SCAN-D4": 128.6}, {"member": "NiCl2 + (CH3)3CNH2 → Ni((CH3)3CNH)Cl + HCl (NiCl2 as a triplet) (Ni((CH3)3CNH)Cl as a triplet)", "note": "Its own record has doubts.", "ωB97M-V": 61.3, "PW6B95-D3(BJ)": 57.5, "PBE0-D3(BJ)": 56.0, "r²SCAN-D4": 54.6}, {"member": "PtCl2(CO)2 + (CH3)3CNH2 → Pt((CH3)3CNH)Cl(CO)2 + HCl", "ωB97M-V": 75.8, "PW6B95-D3(BJ)": 75.8, "PBE0-D3(BJ)": 75.3, "r²SCAN-D4": 70.5}, {"member": "ReCl5 + (CH3)3CNH2 → Re((CH3)3CNH)Cl4 + HCl (ReCl5 as a triplet) (Re((CH3)3CNH)Cl4 as a triplet)", "note": "Its own record has doubts.", "ωB97M-V": -63.2, "PW6B95-D3(BJ)": -56.1, "PBE0-D3(BJ)": -59.7, "r²SCAN-D4": -53.5}, {"member": "RhCl(CO)2 + (CH3)3CNH2 → Rh((CH3)3CNH)(CO)2 + HCl", "note": "Its own record has doubts.", "ωB97M-V": 75.1, "PW6B95-D3(BJ)": 69.9, "PBE0-D3(BJ)": 66.8, "r²SCAN-D4": 55.3}, {"member": "RhCl(PF3)2 + (CH3)3CNH2 → Rh((CH3)3CNH)(PF3)2 + HCl", "note": "Its own record has doubts.", "ωB97M-V": 76.0, "PW6B95-D3(BJ)": 68.7, "PBE0-D3(BJ)": 66.0, "r²SCAN-D4": 56.1}, {"member": "RhCl3 + (CH3)3CNH2 → Rh((CH3)3CNH)Cl2 + HCl (Rh((CH3)3CNH)Cl2 as a triplet)", "note": "Its own record has doubts.", "ωB97M-V": -24.1, "PW6B95-D3(BJ)": -24.9, "PBE0-D3(BJ)": -33.4, "r²SCAN-D4": -38.8}, {"member": "RuCl4 + (CH3)3CNH2 → Ru((CH3)3CNH)Cl3 + HCl", "note": "Its own record has doubts.", "ωB97M-V": -48.8, "PW6B95-D3(BJ)": -41.2, "PBE0-D3(BJ)": -45.2, "r²SCAN-D4": -38.8}, {"member": "ScCl3 + (CH3)3CNH2 → Sc((CH3)3CNH)Cl2 + HCl", "note": "Its own record has doubts.", "ωB97M-V": 84.2, "PW6B95-D3(BJ)": 85.2, "PBE0-D3(BJ)": 84.6, "r²SCAN-D4": 87.0}, {"member": "SiCl4 + (CH3)3CNH2 → SiCl3NHC(CH3)3 + HCl", "ωB97M-V": 7.3, "PW6B95-D3(BJ)": 8.6, "PBE0-D3(BJ)": 10.0, "r²SCAN-D4": 12.4}, {"member": "SiH2Cl2 + (CH3)3CNH2 → SiH2ClNHC(CH3)3 + HCl", "ωB97M-V": 21.6, "PW6B95-D3(BJ)": 22.6, "PBE0-D3(BJ)": 24.1, "r²SCAN-D4": 25.4}, {"member": "SiHCl3 + (CH3)3CNH2 → SiHCl2NHC(CH3)3 + HCl", "ωB97M-V": 14.7, "PW6B95-D3(BJ)": 16.0, "PBE0-D3(BJ)": 17.2, "r²SCAN-D4": 19.0}, {"member": "SnCl2 + (CH3)3CNH2 → Sn((CH3)3CNH)Cl + HCl", "ωB97M-V": 72.8, "PW6B95-D3(BJ)": 75.9, "PBE0-D3(BJ)": 74.2, "r²SCAN-D4": 72.2}, {"member": "SnCl4 + (CH3)3CNH2 → Sn((CH3)3CNH)Cl3 + HCl", "ωB97M-V": 53.8, "PW6B95-D3(BJ)": 56.4, "PBE0-D3(BJ)": 56.4, "r²SCAN-D4": 57.3}, {"member": "TaCl5 + (CH3)3CNH2 → Ta((CH3)3CNH)Cl4 + HCl", "ωB97M-V": 10.4, "PW6B95-D3(BJ)": 17.0, "PBE0-D3(BJ)": 16.2, "r²SCAN-D4": 21.6}, {"member": "Ti(CH3)Cl3 + (CH3)3CNH2 → Ti((CH3)3CNH)(CH3)Cl2 + HCl", "ωB97M-V": 53.1, "PW6B95-D3(BJ)": 56.1, "PBE0-D3(BJ)": 55.1, "r²SCAN-D4": 59.7}, {"member": "TiCl4 + (CH3)3CNH2 → Ti((CH3)3CNH)Cl3 + HCl", "ωB97M-V": 31.3, "PW6B95-D3(BJ)": 35.9, "PBE0-D3(BJ)": 35.1, "r²SCAN-D4": 41.6}, {"member": "VCl4 + (CH3)3CNH2 → V((CH3)3CNH)Cl3 + HCl", "ωB97M-V": -6.2, "PW6B95-D3(BJ)": -1.5, "PBE0-D3(BJ)": -3.6, "r²SCAN-D4": 2.9}, {"member": "VOCl3 + (CH3)3CNH2 → VO((CH3)3CNH)Cl2 + HCl", "ωB97M-V": -8.6, "PW6B95-D3(BJ)": -4.4, "PBE0-D3(BJ)": -5.0, "r²SCAN-D4": 0.6}, {"member": "WCl5 + (CH3)3CNH2 → W((CH3)3CNH)Cl4 + HCl", "note": "Its own record has doubts.", "ωB97M-V": -33.4, "PW6B95-D3(BJ)": -28.5, "PBE0-D3(BJ)": -30.9, "r²SCAN-D4": -26.1}, {"member": "WCl6 + (CH3)3CNH2 → W((CH3)3CNH)Cl5 + HCl", "ωB97M-V": -18.8, "PW6B95-D3(BJ)": -9.7, "PBE0-D3(BJ)": -9.1, "r²SCAN-D4": -0.2}, {"member": "WO2Cl2 + (CH3)3CNH2 → WO2((CH3)3CNH)Cl + HCl", "ωB97M-V": 9.1, "PW6B95-D3(BJ)": 10.9, "PBE0-D3(BJ)": 10.5, "r²SCAN-D4": 14.9}, {"member": "WOCl4 + (CH3)3CNH2 → WO((CH3)3CNH)Cl3 + HCl", "ωB97M-V": -22.0, "PW6B95-D3(BJ)": -18.0, "PBE0-D3(BJ)": -17.3, "r²SCAN-D4": -10.1}, {"member": "YCl3 + (CH3)3CNH2 → Y((CH3)3CNH)Cl2 + HCl", "note": "Its own record has doubts.", "ωB97M-V": 109.3, "PW6B95-D3(BJ)": 109.9, "PBE0-D3(BJ)": 110.0, "r²SCAN-D4": 111.2}, {"member": "ZnCl2 + (CH3)3CNH2 → Zn((CH3)3CNH)Cl + HCl", "ωB97M-V": 101.6, "PW6B95-D3(BJ)": 103.3, "PBE0-D3(BJ)": 102.4, "r²SCAN-D4": 98.6}, {"member": "ZrCl4 + (CH3)3CNH2 → Zr((CH3)3CNH)Cl3 + HCl", "ωB97M-V": 57.4, "PW6B95-D3(BJ)": 60.3, "PBE0-D3(BJ)": 59.5, "r²SCAN-D4": 63.6}], "agreement": {"margin": 4.0, "all methods": {"on_each_member's_sign": {"agree": 39, "disagree": 0, "too_close_to_tell": 5}, "on_each_pair's_order": {"agree": 864, "disagree": 14, "too_close_to_tell": 68}}, "PW6B95-D3(BJ) against ωB97M-V": {"on_each_member's_sign": {"agree": 41, "disagree": 0, "too_close_to_tell": 3}, "on_each_pair's_order": {"agree": 894, "disagree": 0, "too_close_to_tell": 52}, "mean_difference": 1.88, "mean_absolute_difference_as_percent_of_the_mean_size": 6.8, "mean_absolute_difference_in_changes_between_members_as_percent_of_their_mean_size": 6.6}, "PBE0-D3(BJ) against ωB97M-V": {"on_each_member's_sign": {"agree": 41, "disagree": 0, "too_close_to_tell": 3}, "on_each_pair's_order": {"agree": 892, "disagree": 1, "too_close_to_tell": 53}, "mean_difference": 0.959, "mean_absolute_difference_as_percent_of_the_mean_size": 7.0, "mean_absolute_difference_in_changes_between_members_as_percent_of_their_mean_size": 7.0}, "r²SCAN-D4 against ωB97M-V": {"on_each_member's_sign": {"agree": 39, "disagree": 0, "too_close_to_tell": 5}, "on_each_pair's_order": {"agree": 866, "disagree": 14, "too_close_to_tell": 66}, "mean_difference": 1.89, "mean_absolute_difference_as_percent_of_the_mean_size": 16.4, "mean_absolute_difference_in_changes_between_members_as_percent_of_their_mean_size": 16.8}}}, {"quantity": "the enthalpy of the fastest path's highest saddle over the free reactants at 298 K, in kJ/mol", "methods_and_checks": ["Single points in def2-TZVPD in PySCF, on ωB97X-D3(BJ) structures (or in a few cases ωB97X-V's) that the learned potential OrbMol-v2 proposed, with harmonic thermal terms. Each is one reaction of free molecules in the gas, which was listed by rule, and the pair may react faster in another way. Against measurements on small molecules, ωB97M-V missed three of our five marks. Its reaction enthalpies are off by 7 kJ/mol on average (8%) in 27 cases with no transition metal, which passed, and by 20 (24%) in 14 with one, which missed. Its 16 rates of abstraction are off threefold on average, which passed. Its 12 other rates are off twentyfold, and their changes between like cases by 106%, which missed. The worst are its only two of transition metals: Ti(NMe2)4 with NH3 is ten million times too slow, for no known reason, and Fe(CO)4 with H2, which changes spin, 20,000 times too fast. Its 20 activation energies are off by 7 kJ/mol (42%), which missed. In that order CCSD(T), which lacks that Ti case, is off by 6%, 16%, elevenfold, eightfold and 21%. Four more cases have no calculated rate. Nearly all the rates are of silanes and germanes, and none is of Mo, W, Ru, Rh or Ir, nor of an exchange between centres, a silylation, an addition to an oxo or a transfer of O."], "members": [{"member": "BCl3 + (CH3)3CNH2 → BCl2NHC(CH3)3 + HCl", "ωB97M-V": 1.5, "PW6B95-D3(BJ)": 6.0, "PBE0-D3(BJ)": -7.6, "r²SCAN-D4": -7.2}, {"member": "CrO2Cl2 + (CH3)3CNH2 → CrO2((CH3)3CNH)Cl + HCl", "ωB97M-V": 38.6, "PW6B95-D3(BJ)": 39.3, "PBE0-D3(BJ)": 27.5, "r²SCAN-D4": 24.8}, {"member": "GeCl4 + (CH3)3CNH2 → GeCl3NHC(CH3)3 + HCl", "ωB97M-V": 40.5, "PW6B95-D3(BJ)": 43.8, "PBE0-D3(BJ)": 34.1, "r²SCAN-D4": 35.0}, {"member": "HfCl4 + (CH3)3CNH2 → Hf((CH3)3CNH)Cl3 + HCl", "ωB97M-V": 51.2, "PW6B95-D3(BJ)": 51.8, "PBE0-D3(BJ)": 48.9, "r²SCAN-D4": 51.6}, {"member": "IrCl3 + (CH3)3CNH2 → Ir((CH3)3CNH)Cl2 + HCl (IrCl3 as a triplet)", "note": "Its own record has doubts.", "ωB97M-V": -17.9, "PW6B95-D3(BJ)": -12.1, "PBE0-D3(BJ)": -20.7, "r²SCAN-D4": -22.7}, {"member": "MoCl4 + (CH3)3CNH2 → Mo((CH3)3CNH)Cl3 + HCl (MoCl4 as a triplet) (Mo((CH3)3CNH)Cl3 as a triplet)", "ωB97M-V": 29.3, "PW6B95-D3(BJ)": 32.3, "PBE0-D3(BJ)": 23.7, "r²SCAN-D4": 27.3}, {"member": "MoCl5 + (CH3)3CNH2 → Mo((CH3)3CNH)Cl4 + HCl", "ωB97M-V": 15.7, "PW6B95-D3(BJ)": 15.1, "PBE0-D3(BJ)": 6.9, "r²SCAN-D4": 6.5}, {"member": "MoO2Cl2 + (CH3)3CNH2 → MoO2((CH3)3CNH)Cl + HCl", "ωB97M-V": 36.8, "PW6B95-D3(BJ)": 37.1, "PBE0-D3(BJ)": 26.0, "r²SCAN-D4": 25.7}, {"member": "MoOCl3 + (CH3)3CNH2 → MoO((CH3)3CNH)Cl2 + HCl", "note": "Its own record has doubts.", "ωB97M-V": 17.3, "PW6B95-D3(BJ)": 18.9, "PBE0-D3(BJ)": 10.7, "r²SCAN-D4": 13.1}, {"member": "MoOCl4 + (CH3)3CNH2 → MoO((CH3)3CNH)Cl3 + HCl", "ωB97M-V": 22.8, "PW6B95-D3(BJ)": 24.3, "PBE0-D3(BJ)": 16.4, "r²SCAN-D4": 17.5}, {"member": "NbCl5 + (CH3)3CNH2 → Nb((CH3)3CNH)Cl4 + HCl", "ωB97M-V": 28.3, "PW6B95-D3(BJ)": 30.1, "PBE0-D3(BJ)": 24.6, "r²SCAN-D4": 25.9}, {"member": "ReCl5 + (CH3)3CNH2 → Re((CH3)3CNH)Cl4 + HCl (ReCl5 as a triplet) (Re((CH3)3CNH)Cl4 as a triplet)", "note": "Its own record has doubts.", "ωB97M-V": 0.3, "PW6B95-D3(BJ)": 5.0, "PBE0-D3(BJ)": -4.6, "r²SCAN-D4": -11.4}, {"member": "RhCl3 + (CH3)3CNH2 → Rh((CH3)3CNH)Cl2 + HCl (Rh((CH3)3CNH)Cl2 as a triplet)", "note": "Its own record has doubts.", "ωB97M-V": -32.7, "PW6B95-D3(BJ)": -30.7, "PBE0-D3(BJ)": -33.0, "r²SCAN-D4": -37.9}, {"member": "RuCl4 + (CH3)3CNH2 → Ru((CH3)3CNH)Cl3 + HCl", "note": "Its own record has doubts.", "ωB97M-V": 22.4, "PW6B95-D3(BJ)": 24.3, "PBE0-D3(BJ)": 19.9, "r²SCAN-D4": 20.3}, {"member": "SiCl4 + (CH3)3CNH2 → SiCl3NHC(CH3)3 + HCl", "ωB97M-V": 50.1, "PW6B95-D3(BJ)": 51.9, "PBE0-D3(BJ)": 44.4, "r²SCAN-D4": 48.0}, {"member": "SiH2Cl2 + (CH3)3CNH2 → SiH2ClNHC(CH3)3 + HCl", "ωB97M-V": 13.8, "PW6B95-D3(BJ)": 15.8, "PBE0-D3(BJ)": 3.5, "r²SCAN-D4": 3.4}, {"member": "SiHCl3 + (CH3)3CNH2 → SiHCl2NHC(CH3)3 + HCl", "ωB97M-V": 26.7, "PW6B95-D3(BJ)": 28.3, "PBE0-D3(BJ)": 19.8, "r²SCAN-D4": 22.8}, {"member": "SnCl4 + (CH3)3CNH2 → Sn((CH3)3CNH)Cl3 + HCl", "ωB97M-V": 36.1, "PW6B95-D3(BJ)": 38.5, "PBE0-D3(BJ)": 26.1, "r²SCAN-D4": 24.6}, {"member": "TaCl5 + (CH3)3CNH2 → Ta((CH3)3CNH)Cl4 + HCl", "ωB97M-V": 27.0, "PW6B95-D3(BJ)": 29.2, "PBE0-D3(BJ)": 24.7, "r²SCAN-D4": 26.3}, {"member": "Ti(CH3)Cl3 + (CH3)3CNH2 → Ti((CH3)3CNH)(CH3)Cl2 + HCl", "ωB97M-V": 56.9, "PW6B95-D3(BJ)": 55.7, "PBE0-D3(BJ)": 44.3, "r²SCAN-D4": 44.7}, {"member": "TiCl4 + (CH3)3CNH2 → Ti((CH3)3CNH)Cl3 + HCl", "ωB97M-V": 53.8, "PW6B95-D3(BJ)": 52.6, "PBE0-D3(BJ)": 42.2, "r²SCAN-D4": 43.0}, {"member": "VCl4 + (CH3)3CNH2 → V((CH3)3CNH)Cl3 + HCl", "ωB97M-V": 36.2, "PW6B95-D3(BJ)": 34.6, "PBE0-D3(BJ)": 24.3, "r²SCAN-D4": 23.6}, {"member": "VOCl3 + (CH3)3CNH2 → VO((CH3)3CNH)Cl2 + HCl", "ωB97M-V": 44.8, "PW6B95-D3(BJ)": 42.9, "PBE0-D3(BJ)": 32.5, "r²SCAN-D4": 30.8}, {"member": "WCl5 + (CH3)3CNH2 → W((CH3)3CNH)Cl4 + HCl", "note": "Its own record has doubts.", "ωB97M-V": 10.2, "PW6B95-D3(BJ)": 11.1, "PBE0-D3(BJ)": 4.0, "r²SCAN-D4": 5.0}, {"member": "WCl6 + (CH3)3CNH2 → W((CH3)3CNH)Cl5 + HCl", "ωB97M-V": 81.1, "PW6B95-D3(BJ)": 83.9, "PBE0-D3(BJ)": 78.5, "r²SCAN-D4": 82.7}, {"member": "WO2Cl2 + (CH3)3CNH2 → WO2((CH3)3CNH)Cl + HCl", "ωB97M-V": 32.1, "PW6B95-D3(BJ)": 32.0, "PBE0-D3(BJ)": 22.5, "r²SCAN-D4": 22.5}, {"member": "WOCl4 + (CH3)3CNH2 → WO((CH3)3CNH)Cl3 + HCl", "ωB97M-V": 22.4, "PW6B95-D3(BJ)": 24.3, "PBE0-D3(BJ)": 17.7, "r²SCAN-D4": 18.9}, {"member": "ZrCl4 + (CH3)3CNH2 → Zr((CH3)3CNH)Cl3 + HCl", "ωB97M-V": 50.3, "PW6B95-D3(BJ)": 52.1, "PBE0-D3(BJ)": 52.2, "r²SCAN-D4": 56.6}], "agreement": {"margin": 4.0, "all methods": {"on_each_member's_sign": {"agree": 24, "disagree": 2, "too_close_to_tell": 2}, "on_each_pair's_order": {"agree": 311, "disagree": 3, "too_close_to_tell": 64}}, "PW6B95-D3(BJ) against ωB97M-V": {"on_each_member's_sign": {"agree": 26, "disagree": 0, "too_close_to_tell": 2}, "on_each_pair's_order": {"agree": 333, "disagree": 0, "too_close_to_tell": 45}, "mean_difference": 1.52, "mean_absolute_difference_as_percent_of_the_mean_size": 6.2, "mean_absolute_difference_in_changes_between_members_as_percent_of_their_mean_size": 8.1}, "PBE0-D3(BJ) against ωB97M-V": {"on_each_member's_sign": {"agree": 24, "disagree": 0, "too_close_to_tell": 4}, "on_each_pair's_order": {"agree": 320, "disagree": 2, "too_close_to_tell": 56}, "mean_difference": -6.65, "mean_absolute_difference_as_percent_of_the_mean_size": 21.2, "mean_absolute_difference_in_changes_between_members_as_percent_of_their_mean_size": 17.6}, "r²SCAN-D4 against ωB97M-V": {"on_each_member's_sign": {"agree": 25, "disagree": 0, "too_close_to_tell": 3}, "on_each_pair's_order": {"agree": 313, "disagree": 3, "too_close_to_tell": 62}, "mean_difference": -6.22, "mean_absolute_difference_as_percent_of_the_mean_size": 21.3, "mean_absolute_difference_in_changes_between_members_as_percent_of_their_mean_size": 22.9}}}]}